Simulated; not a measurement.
{"subject": "Segregation of O to the (21-31) twin boundary of Ru (hcp)", "series": ["Guests at the (21-31) twin boundary of Ru (hcp), in which the guest changes", "O at the grain boundaries of Ru (hcp), in which the boundary changes", "O at the (21-31) twin boundary of hcp metals, in which the host changes"], "method": "Plane-wave PAW r²SCAN, at a cutoff of 540 eV, with no spin–orbit coupling, zero-point energy or entropy. The periodic cell has 168 sites and one guest for every 0.93 nm² of the boundary, 8.9 Å from its images. Its size is fixed, and its second boundary, whose atoms are held, is 12.4 Å away. The learned potential PET-MAD proposed forms at the boundary from 197 starts. r²SCAN relaxed 18 of those forms, mostly the likeliest to be lowest. The perfect crystal, in a cell of 96 sites, was searched likewise. The starts had the guest both on sites and in holes, and an atom that it replaces goes to the perfect crystal. A guest beside a vacancy wasn't tried, and a large one may lie lower there. Relaxations ran to 0.015 eV/Å, looser than the program's default, on 4 k-points with a Gaussian smearing of 0.25 eV. Each energy is a single point on 25 k-points, at a smearing of 0.15 eV, with a search for lower electronic states, extrapolated to no smearing. In those the program solves a few k-points and interpolates to the rest, which isn't its default, and the search's trials take a coarser mesh. The other cells' meshes are about as dense. The other methods are such single points on r²SCAN's lowest structures, scaled to their own volume of Ru: PBEsol (510 eV, lengths × 0.9954) and RPBE (510 eV, lengths × 1.0116). Neighbours are an element's atoms up to 1.25 times as far as its nearest. A segregation energy is a form's energy less that of the guest's lowest form in the perfect crystal, so a negative one means that the boundary binds it. Whether the guest would dissolve or precipitate isn't tested.", "known_errors": "In our tests on 14 cases in metals, twice the area moved the lowest segregation energy by 0.04 eV on average (6% of the mean size, and at most 0.20 eV), and the change in the work of separation by 0.05 eV on average (5% of the mean size, and at most 0.39 eV). Harder searches on other potentials found a form over 0.05 eV lower, in the bulk or at the boundary, in none of 40 random cases, and on the faces in 1 of 40.", "lab_check": "This sort missed its lab check, of segregation energies in metals. Differences between guests' enthalpies in one metal were off by 0.43 eV, or 139% of their measured size. The median of three of our higher-energy boundaries stood for a polycrystal. Ours is the lowest site's energy at 0 K, while a measurement is made hot, and averages over many sites.", "clean_boundary": {"method": "r²SCAN", "crystal": "hcp", "disorientation_deg": 31.92, "energy_J_m2": 1.965, "excess_volume_A": 0.3, "work_of_separation_J_m2": 5.08, "roomiest_hole_radius_A": 2.09, "roomiest_hole_radius_in_the_bulk_A": 1.89, "repeat_in_coincidence_cells": 1, "found_by": "A search of 1,665 trials on interatomic potentials, ranked by the learned PET-MAD, varied the grains' slide, the boundary's number of atoms and its repeat, at the crystal's composition. r²SCAN relaxed the lowest candidates, and this is the lowest of those that ended soundly, or the simplest that ties with it."}, "in_the_perfect_crystal": [{"form": "interstitial", "r²SCAN": {"nearest_site_of_the_clean_cell_A": 1.49, "guest_to_neighbours_A": {"Ru": [1.87, 1.9, 1.91, 1.91]}, "guest_Voronoi_volume_A3": 9.8, "largest_move_of_the_host_A": 0.38, "guest_Bader_charge_e": -0.98}}, {"form": "in place of Ru", "r²SCAN": {"site_without_the_guest": {"neighbours": "12 Ru at a mean 2.67 Å", "Voronoi_volume_A3": 13.5}, "guest_off_that_site_A": 1.0, "guest_to_neighbours_A": {"Ru": [1.97, 1.97, 1.97]}, "guest_Voronoi_volume_A3": 13.0, "largest_move_of_the_host_A": 0.05, "guest_Bader_charge_e": -0.89, "above_the_lowest_eV": 0.29}}], "at_the_boundary": [{"form": "interstitial, on the plane", "such_places_per_nm2": 3.21, "r²SCAN": {"nearest_site_of_the_clean_cell_A": 1.77, "guest_to_neighbours_A": {"Ru": [1.97, 1.99, 1.99, 2.07]}, "guest_Voronoi_volume_A3": 10.9, "largest_move_of_the_host_A": 0.24, "guest_Bader_charge_e": -0.98, "segregation_energy_eV": -2.07}}, {"form": "interstitial, 0.4 Å from the plane", "such_places_per_nm2": 3.21, "r²SCAN": {"nearest_site_of_the_clean_cell_A": 1.75, "guest_to_neighbours_A": {"Ru": [2.0, 2.03, 2.03, 2.06]}, "guest_Voronoi_volume_A3": 10.9, "largest_move_of_the_host_A": 0.29, "guest_Bader_charge_e": -1.0, "segregation_energy_eV": -1.82}}, {"form": "interstitial, 0.5 Å from the plane", "such_places_per_nm2": 3.21, "r²SCAN": {"nearest_site_of_the_clean_cell_A": 1.7, "guest_to_neighbours_A": {"Ru": [1.99, 2.05, 2.07, 2.17]}, "guest_Voronoi_volume_A3": 11.3, "largest_move_of_the_host_A": 0.3, "guest_Bader_charge_e": -0.98, "segregation_energy_eV": -1.81}}, {"form": "interstitial, 0.2 Å from the plane", "such_places_per_nm2": 3.21, "r²SCAN": {"nearest_site_of_the_clean_cell_A": 2.01, "guest_to_neighbours_A": {"Ru": [2.08, 2.09, 2.11, 2.12, 2.26, 2.45]}, "guest_Voronoi_volume_A3": 10.9, "largest_move_of_the_host_A": 0.14, "guest_Bader_charge_e": -0.99, "segregation_energy_eV": -1.79}}, {"form": "interstitial, 0.8 Å from the plane", "such_places_per_nm2": 3.21, "r²SCAN": {"nearest_site_of_the_clean_cell_A": 1.66, "guest_to_neighbours_A": {"Ru": [1.98, 2.01, 2.06, 2.08]}, "guest_Voronoi_volume_A3": 10.9, "largest_move_of_the_host_A": 0.32, "guest_Bader_charge_e": -1.0, "segregation_energy_eV": -1.74}}, {"form": "interstitial, 0.6 Å from the plane", "such_places_per_nm2": 3.21, "r²SCAN": {"nearest_site_of_the_clean_cell_A": 1.99, "guest_to_neighbours_A": {"Ru": [2.07, 2.09, 2.09, 2.13, 2.25]}, "guest_Voronoi_volume_A3": 10.8, "largest_move_of_the_host_A": 0.16, "guest_Bader_charge_e": -1.0, "segregation_energy_eV": -1.69}}, {"form": "interstitial, 0.3 Å from the plane", "such_places_per_nm2": 3.21, "r²SCAN": {"nearest_site_of_the_clean_cell_A": 1.83, "guest_to_neighbours_A": {"Ru": [2.01, 2.05, 2.07, 2.2, 2.36]}, "guest_Voronoi_volume_A3": 10.7, "largest_move_of_the_host_A": 0.2, "guest_Bader_charge_e": -0.99, "segregation_energy_eV": -1.57}}, {"form": "interstitial, 0.8 Å from the plane", "such_places_per_nm2": 3.21, "r²SCAN": {"nearest_site_of_the_clean_cell_A": 1.63, "guest_to_neighbours_A": {"Ru": [1.97, 1.98, 1.98, 2.04]}, "guest_Voronoi_volume_A3": 10.7, "largest_move_of_the_host_A": 0.38, "guest_Bader_charge_e": -0.98, "segregation_energy_eV": -1.49}}, {"form": "off its site, 0.6 Å from the plane, with one Ru site left empty 1.6 Å away", "such_places_per_nm2": 3.21, "r²SCAN": {"site_without_the_guest": {"neighbours": "10 Ru at a mean 2.63 Å", "Voronoi_volume_A3": 14.2}, "guest_off_that_site_A": 1.64, "guest_to_neighbours_A": {"Ru": [2.02, 2.05, 2.11, 2.13]}, "guest_Voronoi_volume_A3": 12.8, "largest_move_of_the_host_A": 0.23, "guest_Bader_charge_e": -0.96, "segregation_energy_eV": -1.45}}, {"form": "interstitial, 1.1 Å from the plane", "such_places_per_nm2": 3.21, "r²SCAN": {"nearest_site_of_the_clean_cell_A": 1.64, "guest_to_neighbours_A": {"Ru": [1.92, 1.97, 1.98, 1.99]}, "guest_Voronoi_volume_A3": 10.8, "largest_move_of_the_host_A": 0.3, "guest_Bader_charge_e": -0.98, "segregation_energy_eV": -1.38}}, {"form": "in place of Ru, 0.6 Å from the plane", "such_places_per_nm2": 3.21, "r²SCAN": {"site_without_the_guest": {"neighbours": "10 Ru at a mean 2.61 Å", "Voronoi_volume_A3": 13.8}, "guest_off_that_site_A": 1.06, "guest_to_neighbours_A": {"Ru": [1.92, 1.98, 1.99]}, "guest_Voronoi_volume_A3": 13.7, "largest_move_of_the_host_A": 0.12, "guest_Bader_charge_e": -0.93, "segregation_energy_eV": -1.32}}, {"form": "interstitial, 0.9 Å from the plane", "such_places_per_nm2": 3.21, "r²SCAN": {"nearest_site_of_the_clean_cell_A": 1.62, "guest_to_neighbours_A": {"Ru": [1.93, 1.98, 2.04, 2.05, 2.16]}, "guest_Voronoi_volume_A3": 10.6, "largest_move_of_the_host_A": 0.33, "guest_Bader_charge_e": -1.02, "segregation_energy_eV": -1.32}}, {"form": "interstitial, 0.6 Å from the plane", "such_places_per_nm2": 3.21, "r²SCAN": {"nearest_site_of_the_clean_cell_A": 1.52, "guest_to_neighbours_A": {"Ru": [1.95, 1.95, 2.01, 2.07]}, "guest_Voronoi_volume_A3": 10.4, "largest_move_of_the_host_A": 0.5, "guest_Bader_charge_e": -0.97, "segregation_energy_eV": -1.3}}, {"form": "interstitial, 0.8 Å from the plane", "such_places_per_nm2": 3.21, "r²SCAN": {"nearest_site_of_the_clean_cell_A": 1.37, "guest_to_neighbours_A": {"Ru": [1.95, 1.97, 1.99, 2.02]}, "guest_Voronoi_volume_A3": 11.2, "largest_move_of_the_host_A": 0.59, "guest_Bader_charge_e": -0.98, "segregation_energy_eV": -1.3}}, {"form": "interstitial, 1.8 Å from the plane", "such_places_per_nm2": 3.21, "r²SCAN": {"nearest_site_of_the_clean_cell_A": 1.32, "guest_to_neighbours_A": {"Ru": [1.91, 1.94, 1.96, 1.98]}, "guest_Voronoi_volume_A3": 10.8, "largest_move_of_the_host_A": 0.73, "guest_Bader_charge_e": -0.98, "segregation_energy_eV": -1.15}}, {"form": "interstitial, on the plane", "such_places_per_nm2": 3.21, "r²SCAN": {"nearest_site_of_the_clean_cell_A": 1.53, "guest_to_neighbours_A": {"Ru": [1.95, 1.99, 2.0, 2.06, 2.07]}, "guest_Voronoi_volume_A3": 10.3, "largest_move_of_the_host_A": 0.43, "guest_Bader_charge_e": -1.01, "segregation_energy_eV": -1.12}}, {"form": "interstitial, 0.9 Å from the plane", "such_places_per_nm2": 3.21, "r²SCAN": {"nearest_site_of_the_clean_cell_A": 1.4, "guest_to_neighbours_A": {"Ru": [1.97, 1.97, 2.01, 2.15]}, "guest_Voronoi_volume_A3": 10.6, "largest_move_of_the_host_A": 0.57, "guest_Bader_charge_e": -0.98, "segregation_energy_eV": -1.07}}], "lowest_form": {"segregation_energy_eV": {"r²SCAN": -2.07, "PBEsol": -2.21, "RPBE": -1.95}, "agreement": "The methods agree on the sign. In r²SCAN, PBEsol and RPBE the boundary binds the guest. They span 0.26 eV, or 12% of the largest."}, "cohesion": {"method": "The cell is parted at the weakest cut that was found for the clean boundary (others may be as weak) by 13 Å of vacuum, with a dipole correction, and relaxed. The change in the work of separation is the guest's energy on the faces less that in its lowest form at the boundary (Rice and Wang's measure), so a positive one strengthens it and a negative one embrittles it. This is ideal brittle parting, with no plasticity, and it matters only as far as the guest gathers there. r²SCAN relaxed 9 of the potential's forms on the faces.", "lab_check": "This sort passed its lab check, of the sign of a guest's effect on cohesion in metals. Most of those measurements are loose, and the size of the change is unchecked.", "doubts": ["Some of these results are doubtful; see the notes after them."], "with_the_guest_in_its_lowest_form_on_or_just_under_either_face": {"form": "added, 1.0 Å beyond the outermost plane of a face", "r²SCAN": {"guest_to_neighbours_A": {"Ru": [2.0, 2.02, 2.04]}, "largest_move_of_the_host_A": 0.07, "guest_Bader_charge_e": -0.91, "change_in_work_function_eV": 0.24, "segregation_energy_eV": -4.42}, "change_in_work_of_separation_eV_per_guest": {"r²SCAN": -2.35, "PBEsol": -2.48, "RPBE": -2.51}, "at_this_coverage": {"r²SCAN": {"J_m2": -0.4, "percent_of_the_clean_work": -7.9}}, "agreement": "The methods agree on the sign. In r²SCAN, PBEsol and RPBE it lowers the work of separation of the boundary. They span 0.16 eV, or 6% of the largest."}, "with_the_guest_left_where_that_cut_finds_it": {"form": "added, 0.8 Å beyond the outermost plane of a face", "r²SCAN": {"guest_to_neighbours_A": {"Ru": [1.99, 2.02, 2.12]}, "largest_move_of_the_host_A": 0.14, "guest_Bader_charge_e": -0.94, "change_in_work_function_eV": 0.18, "segregation_energy_eV": -4.34}, "change_in_work_of_separation_eV_per_guest": {"r²SCAN": -2.27, "PBEsol": -2.38, "RPBE": -2.4}, "at_this_coverage": {"r²SCAN": {"J_m2": -0.39, "percent_of_the_clean_work": -7.7}}, "agreement": "The methods agree on the sign. In r²SCAN, PBEsol and RPBE it lowers the work of this parting, which isn't the easiest. They span 0.13 eV, or 5% of the largest."}, "notes_on_the_results": {"doubts": ["In r²SCAN, on the faces, the cell without the guest is magnetic, which may be an artefact."]}}, "structure": {"about": "The lowest form at the boundary, relaxed in r²SCAN, in Å, from the guest outwards. The boundary is normal to z.", "cell": [[8.669, 6.17, 0.0], [-6.474, 6.17, 0.0], [0.0, 0.0, 24.867]], "atoms": "O 0.00 0.00 0.00; Ru -1.03 -1.68 -0.12; Ru 1.51 -1.09 0.70; Ru -0.54 0.79 1.75; Ru -0.13 0.43 -2.02; Ru -1.36 2.23 -0.47; Ru 2.42 0.13 -1.34; Ru -2.69 0.11 -1.33; Ru 0.89 -2.04 -2.13; Ru 1.34 2.49 -1.25; Ru 0.92 2.86 1.01; Ru 2.03 0.97 2.50; Ru -1.94 -1.44 2.62; Ru 0.58 -1.15 3.35; Ru -0.10 -3.13 1.80; Ru -1.64 -1.76 -2.87; Ru -3.62 -0.90 0.67; Ru -1.55 3.15 1.81; Ru -3.04 0.95 2.55; Ru 0.16 -4.06 -0.48; Ru -1.94 2.04 -3.08; Ru 1.67 -0.09 -3.88; Ru 4.05 -1.48 -0.13; Ru 3.11 -1.42 2.65; Ru 2.42 -3.47 1.00; Ru 3.81 2.16 -0.49; Ru 0.23 2.62 3.57; Ru 0.57 2.31 -3.75; Ru -2.70 -3.39 1.02; Ru -2.30 -3.72 -1.29; Ru -1.20 0.51 4.38; Ru -0.54 4.13 -2.10; Ru -0.85 0.21 -4.60; Ru -3.77 2.46 -1.30; Ru 3.42 -1.76 -2.84; Ru 3.13 2.03 -3.08; Ru 4.56 0.66 1.69; Ru 3.49 3.09 1.77; Ru -4.16 -2.04 -2.11; Ru -3.38 -0.09 -3.90; Ru -0.50 -4.14 -3.08; Ru 0.21 -2.19 -4.74; Ru 4.89 0.33 -2.01; Ru 1.67 -3.55 3.59; Ru 1.33 0.80 5.09; Ru -0.03 5.30 0.66; Ru -0.86 -3.25 4.26; Ru -5.20 0.34 -2.02; Ru 2.00 4.42 -2.84; Ru -2.29 2.92 4.27; Ru 1.68 4.76 2.61; Ru -4.47 -1.15 3.37; Ru 2.00 -3.85 -3.78; Ru -5.52 0.64 1.71; Ru 3.85 0.52 4.36; Ru 2.75 2.91 4.25; Ru 2.39 -1.59 5.24; Ru -1.61 -5.21 2.51; Ru -3.39 -3.54 3.58; Ru -2.65 -1.59 5.24; Ru -0.14 -1.30 5.96; Ru -5.99 -1.47 -0.14; Ru -3.04 -3.84 -3.77; Ru 4.20 0.20 -4.60; Ru -2.32 -1.90 -5.48; Ru -1.21 3.98 -4.73; Ru -3.72 0.81 5.11; Ru 2.39 1.85 -5.62; Ru 2.73 -1.90 -5.48; Ru -2.66 1.85 -5.63; Ru 0.94 -0.26 -6.50; Ru -0.48 2.45 6.12; Ru 5.63 -1.14 3.39; Ru -0.14 2.16 -6.34; Ru 0.97 4.59 5.25; Ru 1.31 4.27 -5.48; Ru -4.84 -2.19 -4.73; Ru -1.23 -4.32 -5.63; Ru 0.95 -3.71 6.12; Ru -1.93 0.35 6.99; Ru -1.59 0.03 -7.23; Ru -5.90 0.20 -4.60; Ru 7.43 0.11 -1.33; Ru 1.28 -4.01 -6.34; Ru -6.24 0.51 4.36; Ru 2.03 2.77 6.83; Ru 3.12 0.35 6.98; Ru -4.11 -0.27 -6.50; Ru -0.52 -2.37 -7.37; Ru 6.71 -0.09 -3.88; Ru 0.59 0.63 7.73; Ru -1.59 -3.40 6.83; Ru 4.92 -1.29 5.96; Ru -3.01 2.77 6.84; Ru -5.18 -1.30 5.96; Ru 3.46 0.03 -7.22; Ru 4.56 2.46 6.12; Ru 6.37 0.81 5.10; Ru 1.64 -1.76 7.86; Ru 4.91 2.16 -6.34; Ru -1.95 3.80 -7.36; Ru 1.67 1.68 -8.19; Ru 2.01 -2.08 -8.10; Ru -3.40 -1.76 7.86; Ru -0.87 -1.47 8.57; Ru 5.98 -0.26 -6.50; Ru 3.10 3.80 -7.36; Ru -3.04 -2.08 -8.10; Ru -4.46 0.63 7.73; Ru 0.22 4.41 7.86; Ru -3.38 1.69 -8.20; Ru -1.21 2.29 8.69; Ru 0.58 4.09 -8.10; Ru 0.24 -0.42 -9.09; Ru -0.85 1.98 -8.88; Ru 0.21 -3.88 8.69; Ru -1.95 -4.49 -8.20; Ru 5.63 0.63 7.73; Ru 4.17 -1.46 8.57; Ru 3.83 2.29 8.69; Ru -6.63 0.02 -7.22; Ru 1.28 2.59 9.38; Ru 0.58 -4.19 -8.88; Ru -6.98 0.35 6.98; Ru 2.42 0.21 9.63; Ru -2.63 0.21 9.63; Ru 4.20 1.98 -8.88; Ru -2.29 -0.16 -9.84; Ru 2.76 -0.16 -9.84; Ru -4.81 -0.42 -9.10; Ru -2.34 -3.58 9.38; Ru -1.19 -2.54 -9.95; Ru -0.10 0.49 10.36; Ru -3.76 2.59 9.38; Ru -5.92 -1.46 8.57; Ru 5.28 -0.42 -9.09; Ru 0.94 -1.89 10.45; Ru 0.95 1.52 -10.66; Ru 2.43 3.63 -9.95; Ru 3.85 -2.54 -9.95; Ru 1.29 -2.24 -10.76; Ru -0.49 4.28 10.46; Ru -1.61 -1.66 11.12; Ru -1.20 -5.96 9.63; Ru -4.11 -1.89 10.46; Ru -0.13 3.93 -10.76; Ru 4.95 0.49 10.36; Ru -4.10 1.52 -10.66; Ru -1.96 2.17 11.17; Ru -5.15 0.49 10.36; Ru -3.76 -2.24 -10.76; Ru -1.52 1.78 -11.44; Ru 3.44 -1.66 11.12; Ru 3.09 2.17 11.17; Ru -0.59 -0.68 -11.78; Ru -0.54 -4.00 11.17; Ru -2.67 -4.65 -10.66; Ru 3.53 1.78 -11.44; Ru 2.02 4.51 11.12; Ru 0.63 2.47 11.95; Ru -0.09 -4.39 -11.44; Ru -7.34 -0.16 -9.84; Ru 1.77 -0.06 12.30; Ru 4.46 -0.68 -11.78; Ru 2.06 -3.70 11.95; Ru -3.28 -0.06 12.30; Ru -2.99 -3.70 11.95; Ru -5.64 -0.68 -11.78; Ru 6.82 -0.06 12.30"}, "run_times": ["relaxations with the learned potential PET-MAD, which propose the guest's sites, 3 runs (96 to 168 atoms): 138 to 1,015 s each on 16 vCPUs (AMD EPYC).", "r²SCAN relaxation, 4 runs (96 to 97 atoms): 108 to 309 s each on 8 vCPUs (AMD EPYC).", "r²SCAN single point, with a search for lower electronic states, in the DFT code, 4 runs (96 to 169 atoms): 428 to 2,076 s each on 16 vCPUs (AMD EPYC).", "r²SCAN single point, with a search for lower electronic states, in the DFT code, 23 runs (96 to 169 atoms): 32 to 385 s each on one H200.", "PBEsol stresses of the perfect crystal, for its lattice, in the DFT code (2 atoms): 13 s on 16 vCPUs (AMD EPYC).", "PBEsol single point, with a search for lower electronic states, in the DFT code, 2 runs (96 to 97 atoms): 361 to 461 s each on 8 vCPUs (AMD EPYC).", "RPBE stresses of the perfect crystal, for its lattice, in the DFT code (2 atoms): 13 s on 16 vCPUs (AMD EPYC).", "RPBE single point, with a search for lower electronic states, in the DFT code, 2 runs (96 to 97 atoms): 391 to 618 s each on 8 vCPUs (AMD EPYC).", "r²SCAN relaxation, 16 runs (168 to 169 atoms): 12 to 111 s each on one H200.", "r²SCAN relaxation, 22 runs (168 to 169 atoms): 399 to 972 s each on 16 vCPUs (AMD EPYC, Intel Xeon).", "PBEsol single point, with a search for lower electronic states, in the DFT code, 5 runs (168 to 169 atoms): 32 to 64 s each on one H200.", "RPBE single point, with a search for lower electronic states, in the DFT code, 5 runs (168 to 169 atoms): 36 to 90 s each on one H200."]}